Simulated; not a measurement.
{"material": "perovskite SrTiO₃ with 2 Ba for Sr and 2 Zr for Ti in 8 formula units, with its cations in a quasi-random order, stress-free", "wanted": "its energy against competing phases", "series": ["perovskite SrTiO₃ with n times 1 Ba for Sr and 1 Zr for Ti, with its cations in a quasi-random order, stress-free: the share changes", "perovskite SrTiO₃ with 2 M for Sr and 2 Zr for Ti in 8 formula units, with its cations in a quasi-random order, stress-free: M changes", "perovskite SrTiO₃ with 2 Ba for Sr and 2 M for Ti in 8 formula units, with its cations in a quasi-random order, stress-free: M changes", "perovskite SrTiO₃ with 2 Ba for Sr in 8 formula units, made neutral, with its cations in a quasi-random order, stress-free: what makes it neutral changes", "perovskite ATiO₃ with 2 Ba for A and 2 Zr for Ti in 8 formula units, with its cations in a quasi-random order, stress-free: A changes"], "method": "Plane-wave PAW DFT in VASP 6.6.1 (a patched build, r10), at 0 K and without spin, in a neutral periodic cell, Sr₆Ba₂Ti₆Zr₂O₂₄. It has a cutoff of 600 eV, mostly the GW potentials, a correction for Pulay stress, and 8 k-points, moved a quarter of a step off Γ. Its cations' order is the one in that cell whose pair correlations are nearest to a random alloy's. The learned potential PET-MAD searched for distortions from 34 shaken starts, and PBEsol relaxed its lowest 3 minima and went on from the lowest. As the cell repeats, its added Ba and Zr atoms form endless rows of sites under 4 Å apart. Each functional relaxed the atoms and the lattice itself, and went on downhill wherever a vibration at Γ was unstable, alone or with a strain, whose stiffness was taken from the learned potential. So only distortions with this cell's period were tried. Each other phase has its own search and relaxations, in a cell and on a k-mesh of its own. HSE06's energies are for the r²SCAN+rVV10 structures, as PBEsol's on a fine k-mesh plus the hybrid's change from it on a coarse one.", "definitions": "A formula unit is that of the undoped host, SrTiO₃, with its share of any added or missing atoms. Energies have no zero-point or thermal part, and no surfaces. A cell's framework is the bonds of the cations on Ti's sites, up to 1.3 times each one's mean length. The cell counts as its phase while it keeps most of the ideal framework's bonds, gains few others, and keeps roughly its shape, so it may be tilted, distorted, or rebuilt around a dopant. Coordinations are Hoppe's effective ones. Other compounds of these elements, which weren't tried, may lie lower.", "known_errors": ["These energies have no check against measurements for such oxides.", "In four cases, finer k-meshes moved these energies by up to 1.5 meV per formula unit (6% of that difference), and HSE06's by up to 4 meV (1% of that one).", "A doped cell is one arrangement, and not an average over them. So the arrangement, and the cell's shape, can decide the sign of a change, and of a trend with the share.", "The learned potential slightly favours polar forms. Of the first 135 cells that were searched again from another seed, two ended lower, by 1 and 4 meV per formula unit. "], "a_formula_unit_could_split_into": {"perovskite SrTiO₃": 0.75, "perovskite BaZrO₃": 0.25}, "its energy over the compounds into which it could split, in meV per formula unit": {"r²SCAN+rVV10": 129.9, "PBEsol": 105.1, "LDA": 119.1, "HSE06": 123.3, "methods_agree_on_the_sign": "yes"}, "each_phase_in_r²SCAN+rVV10": {"perovskite": {"space_group": "Cc", "a_b_c_A": [4.001, 3.974, 3.974], "volume_per_formula_unit_A3": 63.2, "mean_bond_A_and_coordination": {"Ba": [2.828, 11.2], "Sr": [2.737, 10.5], "Ti": [1.946, 5.4], "Zr": [2.069, 6.0]}, "framework's_bonds": {"ideal": 48, "lost": 0, "new": 0}, "largest_shift_from_an_ideal_site_A": 0.41, "HSE06_gap_eV": 3.91}, "perovskite SrTiO₃": {"space_group": "Cc", "a_b_c_A": [3.899, 3.899, 3.894], "volume_per_formula_unit_A3": 59.2, "mean_bond_A_and_coordination": {"Sr": [2.743, 11.7], "Ti": [1.949, 5.9]}, "framework's_bonds": {"ideal": 24, "lost": 0, "new": 0}, "largest_shift_from_an_ideal_site_A": 0.13, "HSE06_gap_eV": 3.49}, "perovskite BaZrO₃": {"space_group": "I4/mcm", "a_b_c_A": [4.192, 4.197, 4.192], "volume_per_formula_unit_A3": 73.77, "mean_bond_A_and_coordination": {"Ba": [2.96, 11.9], "Zr": [2.098, 6.0]}, "framework's_bonds": {"ideal": 24, "lost": 0, "new": 0}, "largest_shift_from_an_ideal_site_A": 0.1, "HSE06_gap_eV": 4.75}}, "run_times": ["a search with the learned potential PET-MAD, 3 runs (20 to 40 atoms): 70 to 202 s each on 16 vCPUs (AMD EPYC, Intel Xeon).", "PBEsol relaxation in VASP, 5 runs (40 atoms): 310 to 1,269 s each on 32 vCPUs (AMD EPYC, Intel Xeon).", "PBEsol forces on displaced atoms in VASP, 7 runs (40 atoms): 1,277 to 3,061 s each on 32 vCPUs (AMD EPYC, Intel Xeon).", "r²SCAN+rVV10 relaxation in VASP, 2 runs (40 atoms): 621 to 1,747 s each on 32 vCPUs (AMD EPYC).", "PBEsol permittivity and Born charges by perturbation theory in VASP, 2 runs (40 atoms): 2,071 to 3,435 s each on 32 vCPUs (AMD EPYC).", "r²SCAN+rVV10 forces on displaced atoms in VASP, 5 runs (40 atoms): 798 to 1,554 s each on 32 vCPUs (AMD EPYC).", "r²SCAN+rVV10 relaxation under constant forces in VASP, 6 runs (40 atoms): 655 to 2,001 s each on 32 vCPUs (AMD EPYC, Intel Xeon).", "r²SCAN+rVV10 levels on a fine mesh in VASP (40 atoms): 1,156 s on 32 vCPUs (AMD EPYC).", "PBEsol relaxation under constant forces in VASP, 2 runs (40 atoms): 481 to 893 s each on 32 vCPUs (AMD EPYC, Intel Xeon).", "PBEsol levels on a fine mesh in VASP, 2 runs (40 atoms): 507 to 707 s each on 32 vCPUs (AMD EPYC, Intel Xeon).", "LDA relaxation in VASP (40 atoms): 745 s on 32 vCPUs (AMD EPYC).", "LDA forces on displaced atoms in VASP, 3 runs (40 atoms): 900 to 1,059 s each on 32 vCPUs (AMD EPYC, Intel Xeon).", "LDA permittivity and Born charges by perturbation theory in VASP (40 atoms): 2,437 s on 32 vCPUs (AMD EPYC).", "LDA relaxation under constant forces in VASP, 2 runs (40 atoms): 525 to 1,206 s each on 32 vCPUs (AMD EPYC).", "LDA levels on a fine mesh in VASP (40 atoms): 440 s on 32 vCPUs (Intel Xeon).", "HSE06 single point in VASP, 3 runs (20 to 40 atoms): 317 to 926 s each on 32 vCPUs (AMD EPYC, Intel Xeon).", "dielectric-dependent hybrid single point in VASP (40 atoms): 820 s on 32 vCPUs (AMD EPYC).", "PBEsol relaxation in VASP, 6 runs (20 atoms): 125 to 1,376 s each on 16 vCPUs (AMD EPYC, Intel Xeon).", "PBEsol forces on displaced atoms in VASP, 3 runs (20 atoms): 1,087 to 1,289 s each on 16 vCPUs (AMD EPYC).", "r²SCAN+rVV10 relaxation in VASP, 4 runs (20 atoms): 293 to 1,271 s each on 16 vCPUs (AMD EPYC, Intel Xeon).", "PBEsol permittivity and Born charges by perturbation theory in VASP, 2 runs (20 atoms): 784 to 1,308 s each on 16 vCPUs (AMD EPYC).", "r²SCAN+rVV10 forces on displaced atoms in VASP, 5 runs (20 atoms): 593 to 1,099 s each on 16 vCPUs (AMD EPYC).", "LDA relaxation in VASP, 2 runs (20 atoms): 296 to 856 s each on 16 vCPUs (AMD EPYC).", "LDA forces on displaced atoms in VASP, 3 runs (20 atoms): 135 to 508 s each on 16 vCPUs (AMD EPYC).", "PBEsol levels on a fine mesh in VASP, 2 runs (20 atoms): 147 to 176 s each on 16 vCPUs (AMD EPYC, Intel Xeon)."]}